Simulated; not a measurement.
{"property": "segregation of a dopant, solute or vacancy to a planar fault", "host": "AlN", "host_structure": "wurtzite", "fault": "prismatic stacking fault on (1 1 -2 0), with a shift of 1/2[1 -1 0 1]", "guest": "Ti on a site of Al, at a charge of +1", "series": ["Guests on sites of Al at the prismatic stacking fault on (1 1 -2 0), with a shift of 1/2[1 -1 0 1] in wurtzite AlN"], "definition": "A segregation energy is that of the cell with the guest at a site, less that with it at the reference, 11.8 Å from the fault's middle. A negative one means that the fault binds the guest. The cell has a uniform background of opposite charge, and no free carriers. The record is for this charge alone, which needn't be the stable one.", "method": "r²SCAN, with plane waves and PAW, in a fixed periodic cell of 240 sites, in which the faults lie 23 Å apart and the guest 10.0 Å from its images. The learned potential PET-MAD, which knows no charge, relaxed 24 starts, with the guest or its neighbours pushed off each site. r²SCAN relaxed every atom, from each ideal site, shaken and without symmetry. The plane waves faded out smoothly about a cutoff of 510 eV, with Gaussian smearing of 0.01 eV, and energies are taken to zero width. The k-mesh was 2×2×1, shifted off Γ. The DFT code's search for lower electronic states ran on each final structure, and included magnetic ones. HSE06 and PBEsol repeated the main sites as single points on r²SCAN's structures, at 480 and 480 eV. The structures were scaled by 1.002 for PBEsol, which brings the pure host to that functional's own volume. There is no spin–orbit coupling, and no vibration or temperature. Neighbours are listed out to 2.30 Å, or to 1.22 times the nearest one's distance if that is more.", "known_errors": "No segregation energy has been checked against a measurement. Wider or longer cells moved ten guests' energies by 0.003 eV (3%) on average, and at most by 0.019. A search with about three times the starts, and harder shakes, changed one of 32 cases drawn at random by over 0.01 eV: an interstitial H, by 0.08. None of those guests had a lone pair.", "segregation_energy_on_the_site_nearest_the_fault's_middle_eV": {"r2SCAN": -0.074, "HSE06": -0.06, "PBEsol": -0.08}, "agreement": "The methods agree on the sign. They span 0.02, or 28% of their mean size.", "sites": [{"height_ang": -0.9, "segregation_energy_eV": {"r2SCAN": -0.074, "HSE06": -0.06, "PBEsol": -0.08}, "r2SCAN": {"without_the_guest": {"neighbours_ang": "1 N at 1.863, 2 N at 1.898, 1 N at 1.947", "bader_charge_e": 2.49}, "neighbours_ang": "2 N at 1.919, 1 N at 1.928, 1 N at 1.953", "move_off_the_site_ang": 0.04, "bader_charge_e": 2.04, "gap_on_a_mesh_that_misses_the_band_edges_eV": 3.15}}, {"height_ang": -2.42, "segregation_energy_eV": {"r2SCAN": -0.031, "HSE06": -0.04, "PBEsol": -0.042}, "r2SCAN": {"without_the_guest": {"neighbours_ang": "1 N at 1.845, 1 N at 1.879, 2 N at 1.895", "bader_charge_e": 2.5}, "neighbours_ang": "1 N at 1.866, 1 N at 1.915, 2 N at 1.929", "move_off_the_site_ang": 0.03, "bader_charge_e": 2.05, "gap_on_a_mesh_that_misses_the_band_edges_eV": 3.53}}, {"height_ang": -3.98, "segregation_energy_eV": {"r2SCAN": 0.013}, "r2SCAN": {"without_the_guest": {"neighbours_ang": "3 N at 1.889, 1 N at 1.899", "bader_charge_e": 2.5}, "neighbours_ang": "2 N at 1.914, 1 N at 1.920, 1 N at 1.929", "move_off_the_site_ang": 0.03, "bader_charge_e": 2.06, "gap_on_a_mesh_that_misses_the_band_edges_eV": 3.39}}, {"height_ang": -5.53, "segregation_energy_eV": {"r2SCAN": -0.003}, "r2SCAN": {"without_the_guest": {"neighbours_ang": "3 N at 1.888, 1 N at 1.900", "bader_charge_e": 2.5}, "neighbours_ang": "2 N at 1.913, 1 N at 1.917, 1 N at 1.931", "move_off_the_site_ang": 0.03, "bader_charge_e": 2.05, "gap_on_a_mesh_that_misses_the_band_edges_eV": 3.4}}, {"height_ang": -10.19, "segregation_energy_eV": {"r2SCAN": 0.0}, "r2SCAN": {"without_the_guest": {"neighbours_ang": "3 N at 1.888, 1 N at 1.900", "bader_charge_e": 2.5}, "neighbours_ang": "3 N at 1.915, 1 N at 1.931", "move_off_the_site_ang": 0.03, "bader_charge_e": 2.05, "gap_on_a_mesh_that_misses_the_band_edges_eV": 3.3}}, {"height_ang": 11.75, "role": "the reference", "stands_at_eV": 0.0, "r2SCAN": {"without_the_guest": {"neighbours_ang": "3 N at 1.888, 1 N at 1.900", "bader_charge_e": 2.5}, "neighbours_ang": "3 N at 1.915, 1 N at 1.931", "move_off_the_site_ang": 0.03, "bader_charge_e": 2.05, "gap_on_a_mesh_that_misses_the_band_edges_eV": 3.29}}], "clean_fault_r2SCAN": {"energy_mJ_per_m2": 1136, "expansion_along_the_normal_ang": 0.19, "volume_for_each_site_ang3": 10.49}, "perfect_crystal_r2SCAN": {"space_group": "P6_3mc (186)", "unstrained_cell_to_which_the_indices_refer": {"a_ang": 3.107, "b_ang": 3.107, "c_ang": 4.979, "alpha": 90.0, "beta": 90.0, "gamma": 120.0}, "bulk_modulus_at_fixed_shape_and_sites_GPa": 211, "unstrained_gap_eV": 4.91}, "structures_r2SCAN": {"about": "The atoms are those nearest the guest, in Å from it, with z along the fault's normal.", "cell_ang": [[9.958, 0.0, 0.0], [0.0, 10.763, 0.0], [-2.489, 0.0, 23.493]], "at_a_height_of_-0.9_ang": ["Ti 0.000 0.000 0.000", "N -1.917 0.034 -0.011", "N 0.575 0.894 -1.599", "N 0.569 0.026 1.842", "N 0.540 -1.877 -0.007", "Al -0.058 -1.850 1.834", "N 3.009 0.045 -0.009", "Al 2.479 0.911 -1.562", "Al 2.478 -1.819 -0.009", "Al 2.486 -0.033 1.821", "Al -0.047 2.683 -1.559", "Al -2.543 0.905 -1.561", "Al -2.546 -0.042 1.828", "Al -0.051 -0.037 -3.142", "Al -2.551 -1.854 -0.004", "Al -0.058 -2.745 -1.562", "N -1.943 -1.884 1.794", "Al -0.050 0.903 3.365"], "at_the_reference": ["Ti 0.000 0.000 0.000", "N 0.562 0.914 1.585", "N 0.562 0.914 -1.585", "N 0.561 -1.832 0.000", "N -1.931 0.001 0.000", "N 3.015 0.001 0.000", "Al 2.490 -1.814 0.000", "Al 2.490 0.907 1.574", "Al 2.490 0.907 -1.574", "Al -2.542 -1.824 0.000", "Al -2.542 0.913 1.583", "Al -2.542 0.913 -1.584", "Al -0.046 -2.719 -1.587", "Al -0.046 -2.719 1.587", "Al -0.046 2.730 -1.568", "Al -0.046 2.730 1.568", "Al -0.045 -0.011 -3.154", "Al -0.045 -0.011 3.153"]}, "run_times": ["r²SCAN relaxation of the perfect crystal, in the DFT code (4 atoms): 10 s on 8 vCPUs (AMD EPYC).", "a search of a boundary's structures on the learned potential PET-MAD (60 atoms): 63 s on 16 vCPUs (AMD EPYC).", "r²SCAN relaxation of a fault, with single points of it and of the perfect crystal, in the DFT code (60 atoms): 410 s on 16 vCPUs (AMD EPYC).", "a search of a guest's sites and forms on the learned potential PET-MAD (240 atoms): 153 s on 16 vCPUs (AMD EPYC).", "r²SCAN runs of the wide cell without a guest, in the DFT code, 2 runs (240 atoms): 28 to 88 s each on 16 vCPUs (AMD EPYC, Intel Xeon).", "r²SCAN relaxation and single point of a guest at one site, in the DFT code, 6 runs (240 atoms): 210 to 276 s each on 16 vCPUs (AMD EPYC).", "HSE06 single points on r²SCAN's structures, in the DFT code (240 atoms): 906 s on 32 vCPUs (AMD EPYC).", "PBEsol search for the perfect crystal's volume, in the DFT code (4 atoms): 4 s on 8 vCPUs (AMD EPYC).", "PBEsol single points on r²SCAN's structures, in the DFT code, 3 runs (240 atoms): 154 to 221 s each on 16 vCPUs (AMD EPYC 9755, Intel Xeon, Intel Xeon 6975P-C)."]}